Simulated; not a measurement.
{"series": "Defects between the sites in In0.5Ga0.5As ordered in (001) planes, at the charge +1", "what_changes": "the guest", "about": "These values are gathered from the members' own records, and the series may have further members that aren't given here. A pair of members is compared in the methods that have both. The methods disagree on it if two put it in opposite orders, each by more than any stated margin, and it's otherwise too close to tell if one is within that margin. Signs are counted likewise. A percentage is null where the mean size is within the margin. Agreement between methods doesn't show that they're right.", "quantities": [{"quantity": "the relaxation volume with the Fermi level tied to the conduction band's edge, in Å³", "methods_and_checks": ["Plane-wave PAW DFT, from supercells' stresses, with each method on its own lattice. Against measurements, and as a share of their mean size, HSE06 missed the volumes of 12 dopants in Si, Ge, GaAs and diamond by 20% on average, the pressure shifts of 16 levels in Si, Ge, GaAs and InP by 19%, and the traceless dipoles of 6 defects in Si and diamond by 26%, with every clear sign right. Most of those levels' shifts are largely the band's own. No other host was checked, and so no oxide or nitride."], "members": [{"member": "an interstitial As", "HSE06": 48.1, "DD-r²SCAN": 47.6, "r²SCAN": 47.6}, {"member": "an interstitial H", "HSE06": 31.7, "DD-r²SCAN": 30.5, "r²SCAN": 30.2}], "agreement": {"margin": 0.7, "all methods": {"on_each_member's_sign": {"agree": 2, "disagree": 0}, "on_each_pair's_order": {"agree": 1, "disagree": 0}}, "DD-r²SCAN against HSE06": {"on_each_member's_sign": {"agree": 2, "disagree": 0}, "on_each_pair's_order": {"agree": 1, "disagree": 0}, "mean_difference": -0.85, "mean_absolute_difference_as_percent_of_the_mean_size": 2.1, "mean_absolute_difference_in_changes_between_members_as_percent_of_their_mean_size": 4.3}, "r²SCAN against HSE06": {"on_each_member's_sign": {"agree": 2, "disagree": 0}, "on_each_pair's_order": {"agree": 1, "disagree": 0}, "mean_difference": -1.0, "mean_absolute_difference_as_percent_of_the_mean_size": 2.5, "mean_absolute_difference_in_changes_between_members_as_percent_of_their_mean_size": 6.1}}}]}